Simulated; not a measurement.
{"formula": "AgAsO4", "space_group": "C2/c", "property": "Bader charges", "method": {"name": "r²SCAN, with Bader's analysis of the density", "program": "our DFT code", "known_error": "In our tests on over 100 crystals, our DFT code's and VASP's mean charges of an element differed by 0.01 e in the median, and by about 0.3 e at most, in perchlorates, where our DFT code's match a calculation with all the electrons."}, "notes": ["A Bader charge is not an oxidation state: in a salt it's usually smaller, and in an alloy it also counts how the atoms share the space.", "Our own script averages the atoms' charges, and gives any maximum of the density on a bond between two like atoms of a non-metal or metalloid to those atoms.", "The remaining notes are on the crystal's structure and ground state.", "In our tests on oxides and fluorides of Cu or Ag that is beyond divalent, the gap in r²SCAN was typically 45 to 65% narrower than HSE06's, which may itself be too wide."], "structure": {"cell": {"a": 8.076, "b": 5.848, "c": 7.663, "beta": 96.52}, "sites": [["Ag", "4c", 0.25, 0.25, 0], ["As", "4e", 0, 0.0721, 0.25], ["O", "8f", 0.0197, 0.2355, 0.0696], ["O", "8f", 0.1817, 0.0764, 0.7803]], "relaxed_in": "r²SCAN", "starting_structure": "a guess, made by putting other elements into another crystal's structure, and relaxing or resizing it with learned potentials"}, "values": {"mean_charges_e": {"Ag": 1.32, "As": 2.8, "O": -1.03}, "mean_basin_volumes_Å3": {"Ag": 16.5, "As": 7.6, "O": 16.0}}, "ground_state": {"method": "r²SCAN", "program": "our DFT code", "energy_above_hull_meV_per_atom": 75, "magnetic_order": "none"}, "run_times": {"this_property": ["Our DFT code, r²SCAN single point with Bader charges (12 atoms, 240 k-points): 26 s on 4 vCPUs (AMD EPYC)."]}}